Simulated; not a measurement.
{"series": "On Mo(110) with an adatom, one Mo atom takes one hfac after another", "what_changes": "their number", "about": "These values are gathered from the members' own records, and the series may have further members that aren't given here. A pair of members is compared in the methods that have both. The methods disagree on it if two put it in opposite orders, each by more than any stated margin, and it's otherwise too close to tell if one is within that margin. Signs are counted likewise. A percentage is null where the mean size is within the margin. Agreement between methods doesn't show that they're right.", "quantities": [{"quantity": "the energy to take up the last ligand from its acid, in eV", "methods_and_checks": ["A model of a step in thermal atomic layer etching. Materials and reagents are varied systematically, so this pair needn't be a known or workable etch. Each value is the energy of its equation's right side less the left, so a large positive one is a very unfavourable step. What isn't in square brackets is a gas. Each gas is the one written molecule, though some would condense or form dimers, as those of Al and Ga do strongly. Plane-wave PAW DFT, with no zero-point terms. Learned potentials proposed the structures, r²SCAN+rVV10 converged them, and any other method is a single point on those. RPBE has no dispersion term, so can put a state that dispersion binds, as it does a large adsorbed molecule, far too high. This sort of step hasn't been checked against measurements on surfaces."], "members": [{"member": "1", "note": "[surface] + Hhfac → [Mo with 1 hfac] + 0.5 H₂. A ligand's carbon atoms bond to the terrace. The surface has reduced one hfac or more, by their Bader charges. hfac is hexafluoroacetylacetonate.", "r²SCAN+rVV10": -3.88, "rev-vdW-DF2": -3.37, "RPBE": -1.21}, {"member": "2", "note": "[Mo with 1 hfac] + Hhfac → [Mo with 2 hfac] + 0.5 H₂. A ligand's carbon atoms bond to the terrace. The surface has reduced one hfac or more, by their Bader charges. hfac is hexafluoroacetylacetonate. By a learned potential, the surface with 2 hfac on its Mo atom is metastable by about 1.1 eV.", "r²SCAN+rVV10": -4.54, "rev-vdW-DF2": -3.97, "RPBE": -1.78}, {"member": "3", "note": "[Mo with 2 hfac] + Hhfac → [Mo with 3 hfac] + 0.5 H₂. A ligand's carbon atoms bond to the terrace. The surface has reduced one hfac or more, by their Bader charges. hfac is hexafluoroacetylacetonate. By a learned potential, the surface with 3 hfac on its Mo atom is metastable by about 5.5 eV. Its own record lists a doubt.", "r²SCAN+rVV10": -3.08, "rev-vdW-DF2": -2.55, "RPBE": -0.02}], "agreement": {"margin": 0.03, "all methods but RPBE": {"on_each_member's_sign": {"agree": 3, "disagree": 0}, "on_each_pair's_order": {"agree": 3, "disagree": 0}}, "all methods": {"on_each_member's_sign": {"agree": 2, "disagree": 0, "too_close_to_tell": 1}, "on_each_pair's_order": {"agree": 3, "disagree": 0}}, "rev-vdW-DF2 against r²SCAN+rVV10": {"on_each_member's_sign": {"agree": 3, "disagree": 0}, "on_each_pair's_order": {"agree": 3, "disagree": 0}, "mean_difference": 0.537, "mean_absolute_difference_as_percent_of_the_mean_size": 14.0, "mean_absolute_difference_in_changes_between_members_as_percent_of_their_mean_size": 4.1}, "RPBE against r²SCAN+rVV10": {"on_each_member's_sign": {"agree": 2, "disagree": 0, "too_close_to_tell": 1}, "on_each_pair's_order": {"agree": 3, "disagree": 0}, "mean_difference": 2.83, "mean_absolute_difference_as_percent_of_the_mean_size": 73.8, "mean_absolute_difference_in_changes_between_members_as_percent_of_their_mean_size": 26.7}}}, {"quantity": "the energy for the atom to leave with its ligands, in eV", "methods_and_checks": ["A model of a step in thermal atomic layer etching. Materials and reagents are varied systematically, so this pair needn't be a known or workable etch. Each value is the energy of its equation's right side less the left, so a large positive one is a very unfavourable step. What isn't in square brackets is a gas. Each gas is the one written molecule, though some would condense or form dimers, as those of Al and Ga do strongly. Plane-wave PAW DFT, with no zero-point terms. Learned potentials proposed the structures, r²SCAN+rVV10 converged them, and any other method is a single point on those. RPBE has no dispersion term, so can put a state that dispersion binds, as it does a large adsorbed molecule, far too high. This sort of step hasn't been checked against measurements on surfaces."], "members": [{"member": "1", "note": "[Mo with 1 hfac] → [flat surface] + Mo(hfac). A ligand's carbon atoms bond to the terrace. The surface has reduced one hfac or more, by their Bader charges.", "r²SCAN+rVV10": 7.0, "rev-vdW-DF2": 6.91, "RPBE": 4.24}, {"member": "2", "note": "[Mo with 2 hfac] → [flat surface] + Mo(hfac)₂. A ligand's carbon atoms bond to the terrace. The surface has reduced one hfac or more, by their Bader charges. In r²SCAN+rVV10 another spin of Mo(hfac)₂ lies within 0.3 eV, which the other methods didn't calculate and may prefer. By a learned potential, the surface with 2 hfac on its Mo atom is metastable by about 1.1 eV.", "r²SCAN+rVV10": 8.53, "rev-vdW-DF2": 8.13, "RPBE": 3.58}, {"member": "3", "note": "[Mo with 3 hfac] → [flat surface] + Mo(hfac)₃. A ligand's carbon atoms bond to the terrace. The surface has reduced one hfac or more, by their Bader charges. By a learned potential, the surface with 3 hfac on its Mo atom is metastable by about 5.5 eV. Its own record lists a doubt.", "r²SCAN+rVV10": 9.19, "rev-vdW-DF2": 8.21, "RPBE": 1.84}], "agreement": {"margin": 0.03, "all methods but RPBE": {"on_each_member's_sign": {"agree": 3, "disagree": 0}, "on_each_pair's_order": {"agree": 3, "disagree": 0}}, "all methods": {"on_each_member's_sign": {"agree": 3, "disagree": 0}, "on_each_pair's_order": {"agree": 0, "disagree": 3}}, "rev-vdW-DF2 against r²SCAN+rVV10": {"on_each_member's_sign": {"agree": 3, "disagree": 0}, "on_each_pair's_order": {"agree": 3, "disagree": 0}, "mean_difference": -0.49, "mean_absolute_difference_as_percent_of_the_mean_size": 5.9, "mean_absolute_difference_in_changes_between_members_as_percent_of_their_mean_size": 40.6}, "RPBE against r²SCAN+rVV10": {"on_each_member's_sign": {"agree": 3, "disagree": 0}, "on_each_pair's_order": {"agree": 0, "disagree": 3}, "mean_difference": -5.02, "mean_absolute_difference_as_percent_of_the_mean_size": 60.9, "mean_absolute_difference_in_changes_between_members_as_percent_of_their_mean_size": 209.6}}}, {"quantity": "the energy of the whole removal from this site, in eV", "methods_and_checks": ["A model of a step in thermal atomic layer etching. Materials and reagents are varied systematically, so this pair needn't be a known or workable etch. Each value is the energy of its equation's right side less the left, so a large positive one is a very unfavourable step. What isn't in square brackets is a gas. Each gas is the one written molecule, though some would condense or form dimers, as those of Al and Ga do strongly. Plane-wave PAW DFT, with no zero-point terms. Learned potentials proposed the structures, r²SCAN+rVV10 converged them, and any other method is a single point on those. RPBE has no dispersion term, so can put a state that dispersion binds, as it does a large adsorbed molecule, far too high. This sort of step hasn't been checked against measurements on surfaces."], "members": [{"member": "1", "note": "[surface] + Hhfac → [flat surface] + Mo(hfac) + 0.5 H₂.", "r²SCAN+rVV10": 3.13, "rev-vdW-DF2": 3.54, "RPBE": 3.03}, {"member": "2", "note": "[surface] + 2 Hhfac → [flat surface] + Mo(hfac)₂ + H₂. In r²SCAN+rVV10 another spin of Mo(hfac)₂ lies within 0.3 eV, which the other methods didn't calculate and may prefer.", "r²SCAN+rVV10": 0.11, "rev-vdW-DF2": 0.79, "RPBE": 0.58}, {"member": "3", "note": "[surface] + 3 Hhfac → [flat surface] + Mo(hfac)₃ + 1.5 H₂. Its own record lists a doubt.", "r²SCAN+rVV10": -2.31, "rev-vdW-DF2": -1.69, "RPBE": -1.19}], "agreement": {"margin": 0.03, "all methods but RPBE": {"on_each_member's_sign": {"agree": 3, "disagree": 0}, "on_each_pair's_order": {"agree": 3, "disagree": 0}}, "all methods": {"on_each_member's_sign": {"agree": 3, "disagree": 0}, "on_each_pair's_order": {"agree": 3, "disagree": 0}}, "rev-vdW-DF2 against r²SCAN+rVV10": {"on_each_member's_sign": {"agree": 3, "disagree": 0}, "on_each_pair's_order": {"agree": 3, "disagree": 0}, "mean_difference": 0.57, "mean_absolute_difference_as_percent_of_the_mean_size": 30.8, "mean_absolute_difference_in_changes_between_members_as_percent_of_their_mean_size": 5.0}, "RPBE against r²SCAN+rVV10": {"on_each_member's_sign": {"agree": 3, "disagree": 0}, "on_each_pair's_order": {"agree": 3, "disagree": 0}, "mean_difference": 0.497, "mean_absolute_difference_as_percent_of_the_mean_size": 30.5, "mean_absolute_difference_in_changes_between_members_as_percent_of_their_mean_size": 22.4}}}, {"quantity": "the energy of the whole removal from the bulk crystal, in eV", "methods_and_checks": ["A model of a step in thermal atomic layer etching. Materials and reagents are varied systematically, so this pair needn't be a known or workable etch. Each value is the energy of its equation's right side less the left, so a large positive one is a very unfavourable step. What isn't in square brackets is a gas. Each gas is the one written molecule, though some would condense or form dimers, as those of Al and Ga do strongly. Plane-wave PAW DFT, with no zero-point terms. Learned potentials proposed the structures, r²SCAN+rVV10 converged them, and any other method is a single point on those. RPBE has no dispersion term, so can put a state that dispersion binds, as it does a large adsorbed molecule, far too high. This sort of step hasn't been checked against measurements on surfaces."], "members": [{"member": "1", "note": "[Mo's share of the crystal] + Hhfac → Mo(hfac) + 0.5 H₂.", "r²SCAN+rVV10": 4.06, "rev-vdW-DF2": 4.42, "RPBE": 3.8}, {"member": "2", "note": "[Mo's share of the crystal] + 2 Hhfac → Mo(hfac)₂ + H₂. In r²SCAN+rVV10 another spin of Mo(hfac)₂ lies within 0.3 eV, which the other methods didn't calculate and may prefer.", "r²SCAN+rVV10": 1.04, "rev-vdW-DF2": 1.67, "RPBE": 1.35}, {"member": "3", "note": "[Mo's share of the crystal] + 3 Hhfac → Mo(hfac)₃ + 1.5 H₂. Its own record lists a doubt.", "r²SCAN+rVV10": -1.38, "rev-vdW-DF2": -0.81, "RPBE": -0.42}], "agreement": {"margin": 0.03, "all methods but RPBE": {"on_each_member's_sign": {"agree": 3, "disagree": 0}, "on_each_pair's_order": {"agree": 3, "disagree": 0}}, "all methods": {"on_each_member's_sign": {"agree": 3, "disagree": 0}, "on_each_pair's_order": {"agree": 3, "disagree": 0}}, "rev-vdW-DF2 against r²SCAN+rVV10": {"on_each_member's_sign": {"agree": 3, "disagree": 0}, "on_each_pair's_order": {"agree": 3, "disagree": 0}, "mean_difference": 0.52, "mean_absolute_difference_as_percent_of_the_mean_size": 24.1, "mean_absolute_difference_in_changes_between_members_as_percent_of_their_mean_size": 5.0}, "RPBE against r²SCAN+rVV10": {"on_each_member's_sign": {"agree": 3, "disagree": 0}, "on_each_pair's_order": {"agree": 3, "disagree": 0}, "mean_difference": 0.337, "mean_absolute_difference_as_percent_of_the_mean_size": 23.6, "mean_absolute_difference_in_changes_between_members_as_percent_of_their_mean_size": 22.4}}}]}